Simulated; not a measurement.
{"property": "how strain changes a point defect's energies", "host": "β-Ga2O3", "formula": "Ga2O3", "defect": "P on a site of O", "symbol": "P_O", "method": "Plane-wave PAW DFT, in a supercell of 170 sites with one k-point away from Γ, Gaussian smearing of 0.01 eV and no symmetry, at 0 K and without vibrations, dispersion or spin–orbit coupling. Each charge starts from its own lowest site, structure and spin, which a search of many sites, rebonded shapes and random moves had found in r²SCAN and HSE06, without strain. HSE06 relaxed the atoms to 0.005 eV/Å without strain, and to 0.01 at each strain of the series. DD-r²SCAN and r²SCAN each moved the atoms again, without strain. Each method has its own lattice and elastic constants, and its cutoff's middle is 510 eV in HSE06, 570 eV in DD-r²SCAN and 570 eV in r²SCAN. DD-r²SCAN is a dielectric-dependent global hybrid on r²SCAN, whose 26.5% of exact exchange is the inverse of r²SCAN's optical permittivity. G₀W₀ gives only the slope of the host's gap, on r²SCAN's orbitals and lattice and among 4×2×2 k-points, and warned that its gap or screening isn't converged. Each relaxed cell was searched for lower electronic states. A strained one starts from the unstrained structure and magnetic order, so another form may come lower under strain. Dipoles come from the stress less the perfect supercell's, averaged over the defect's own symmetry. Charged formation energies have Kumagai and Oba's correction, with r²SCAN's static permittivity and its slope in the strain. Their dipoles take the band edge's own slope, in place of the program's estimated offset.", "known_error": "Against measurements, and as a share of their mean size, HSE06 missed the volumes of 12 dopants in Si, Ge, GaAs and diamond by 20% on average, the pressure shifts of 16 levels in Si, Ge, GaAs and InP by 19%, and the traceless dipoles of 6 defects in Si and diamond by 26%, with every clear sign right. Most of those levels' shifts are largely the band's own. No other host was checked, and so no oxide or nitride.", "definitions": "Strain and stress are positive in tension. The conventional cell's a lies along x and its b in the plane of x and y, and tensors are listed as xx, yy, zz, yz, xz and xy. The elastic dipole is minus the formation energy's slope in the strain, with the atoms' chemical potentials fixed. The relaxation volume is that energy's slope in the pressure, where 1 Å³ is 6.24 meV/GPa. It's the crystal's change of volume at a fixed number of sites. An atom's listed neighbours are only its nearest, and may leave out bonds that are over about a tenth longer. A charged defect's values depend on where its electrons go, and have the Fermi level tied to the valence band's top unless they name the conduction band. Where a strain splits either edge, dipoles and slopes take its mean, while the series takes the highest valence state and the lowest conduction one. Under biaxial strain the crystal is a film on the named plane with a free face, and under uniaxial stress a bar along the named direction with free sides, both by linear elasticity. The values hold only for the printed form and its copies under the host's symmetry. Any form on an unlike site or along an unlike bond wasn't strained, though it can lie close in energy and have slopes of the other sign.", "notes": ["By the search it can also take the charge +3, +5 and +7, at which it wasn't strained."], "host_crystal": {"space_group": "C2/m", "a_b_c_Å": {"HSE06": [12.279, 3.042, 5.808], "DD-r²SCAN": [12.163, 3.017, 5.77], "r²SCAN": [12.256, 3.04, 5.809]}, "β_in_HSE06_degrees": 103.8, "volume_per_atom_Å3": {"HSE06": 10.53, "DD-r²SCAN": 10.28, "r²SCAN": 10.51}, "bulk_modulus_GPa": {"HSE06": 181, "DD-r²SCAN": 197, "r²SCAN": 181}, "elastic_constants_in_HSE06_GPa": {"C11": 246, "C12": 127, "C13": 135, "C15": -19, "C22": 357, "C23": 81, "C25": 14, "C33": 358, "C35": 8, "C44": 52, "C46": 18, "C55": 76, "C66": 99}, "band_gap_eV": {"HSE06": 4.19, "DD-r²SCAN": 5.74, "r²SCAN": 3.02}, "gap_under_pressure_meV_per_GPa": {"HSE06": 46.3, "DD-r²SCAN": 44.7, "r²SCAN": 45.0, "G₀W₀": 53.8}, "dipole_to_add_per_unit_charge_for_the_conduction_band_in_HSE06_eV": [8.4, 7.8, 9.0, 0.0, -0.6, 0.0]}, "states": [{"charge": 1, "net_spin_μB": 0, "structure_in_HSE06": {"point_group_within_0.1_Å": "m", "in_words": "One P has 1 O at 1.72 Å and 3 Ga at 2.23 to 2.24 Å, and lies 0.58 Å from a site of O, which in the perfect crystal has 3 neighbours at a mean 1.87 Å. The host's other largest moves are O by 0.55 Å and Ga by 0.39 Å.", "nearest_atoms_Å": ["P 0.00 0.00 0.00", "O -0.36 0.00 1.68", "Ga -1.16 1.69 -0.88", "Ga -1.16 -1.70 -0.88", "Ga 2.20 -0.01 -0.46"]}, "Bader_charges_and_volumes_in_HSE06": "P +0.06 e and 16.0 Å³; the perfect host's Ga +2.01 e and 7.7 Å³; the perfect host's O -1.34 e and 12.4 Å³", "elastic_dipole_eV": {"HSE06": [21.5, 22.7, 7.5, 0.0, 1.5, 0.0], "DD-r²SCAN": [22.7, 23.9, 8.3, 0.0, 1.8, 0.0], "r²SCAN": [20.7, 22.2, 7.4, 0.0, 1.4, 0.0]}, "relaxation_volume_Å3": {"HSE06": 16.0, "DD-r²SCAN": 15.6, "r²SCAN": 15.6}, "relaxation_volume_with_the_Fermi_level_at_the_conduction_band_Å3": {"HSE06": 23.4, "DD-r²SCAN": 22.8, "r²SCAN": 22.8}, "slopes_of_the_formation_energy": {"meV_per_%_of_biaxial_strain": {"(0 0 1)": {"HSE06": -398, "DD-r²SCAN": -417, "r²SCAN": -384}}, "meV_per_%_of_strain_under_uniaxial_stress": {"[1 0 0]": {"HSE06": -129, "DD-r²SCAN": -138, "r²SCAN": -123}}}}, {"charge": -1, "net_spin_μB": 0, "structure_in_HSE06": {"point_group_within_0.1_Å": "m", "in_words": "One P has 3 Ga at 2.20 to 2.27 Å, and lies 0.58 Å from a site of O, which in the perfect crystal has 3 neighbours at a mean 1.91 Å.", "nearest_atoms_Å": ["P 0.00 0.00 0.00", "Ga 1.06 -0.01 1.92", "Ga 0.93 1.61 -1.29", "Ga 0.93 -1.62 -1.28"]}, "Bader_charges_and_volumes_in_HSE06": "P -1.05 e and 20.2 Å³", "elastic_dipole_eV": {"HSE06": [12.9, 15.0, 25.8, 0.0, -1.8, 0.0], "DD-r²SCAN": [13.9, 16.4, 27.8, 0.0, -2.1, 0.0], "r²SCAN": [13.4, 15.4, 25.9, 0.0, -1.7, 0.0]}, "relaxation_volume_Å3": {"HSE06": 15.0, "DD-r²SCAN": 14.9, "r²SCAN": 15.3}, "relaxation_volume_with_the_Fermi_level_at_the_conduction_band_Å3": {"HSE06": 7.6, "DD-r²SCAN": 7.7, "r²SCAN": 8.1}, "slopes_of_the_formation_energy": {"meV_per_%_of_biaxial_strain": {"(0 0 1)": {"HSE06": -119, "DD-r²SCAN": -125, "r²SCAN": -122}}, "meV_per_%_of_strain_under_uniaxial_stress": {"[1 0 0]": {"HSE06": 4, "DD-r²SCAN": 5, "r²SCAN": 2}}}}], "levels": [{"transition": "(+1/-1)", "notes": ["These charges' lowest forms are different centres, on unlike sites. So this level and its shifts hold only if the defect can move from one to the other."], "above_the_valence_band_eV": {"HSE06": 3.15, "DD-r²SCAN": 3.86, "r²SCAN": 2.24}, "growth_of_its_distance_from_the_valence_band_meV_per_GPa": {"HSE06": -3, "DD-r²SCAN": -2, "r²SCAN": -1}, "growth_of_its_distance_from_the_conduction_band_meV_per_GPa": {"HSE06": 49, "DD-r²SCAN": 47, "r²SCAN": 46}}], "agreement_of_the_methods": "Each of the defect's volumes and slopes has 3 methods. Of the 8 that aren't close to zero, they agree on every sign, and their range is a median 5% of the largest size. They agree on the order of the charges' volumes.", "series_in_HSE06": {"hydrostatic_pressure": {"volume_change_%": [-1.5, 0.0, 1.5], "pressure_GPa": [2.8, 0.0, -2.63], "band_gap_eV": [4.316, 4.19, 4.065], "charge_+1": {"change_in_formation_energy_meV": [269, 0, -269], "the_same_at_the_conduction_band_meV": [395, 0, -394], "mean_distance_from_P_to_its_1_nearest_O_Å": [1.72, 1.716, 1.713]}, "charge_-1": {"change_in_formation_energy_meV": [258, 0, -252], "mean_distance_from_P_to_its_3_nearest_Ga_Å": [2.233, 2.241, 2.25]}, "(+1/-1)_between_different_centres_above_the_valence_band_eV": [3.149, 3.154, 3.163]}, "biaxial_strain_on_(0 0 1)": {"strain_%": [-2.0, -1.0, 0.0, 1.0, 2.0], "stress_GPa": [-7.17, -3.62, 0.0, 3.62, 7.17], "volume_change_per_unit_strain": 1.39, "band_gap_eV": [4.386, 4.293, 4.19, 4.038, 3.861], "rise_of_the_valence_top_beyond_its_mean_slope_meV": [-2, -1, 0, 41, 98], "charge_+1": {"change_in_formation_energy_meV": [769, 390, 0, -361, -718], "the_same_at_the_conduction_band_meV": [965, 493, 0, -513, -1047], "mean_distance_from_P_to_its_1_nearest_O_Å": [1.727, 1.721, 1.716, 1.712, 1.707]}, "charge_-1": {"change_in_formation_energy_meV": [236, 118, 0, -165, -359], "mean_distance_from_P_to_its_3_nearest_Ga_Å": [2.236, 2.239, 2.241, 2.244, 2.247]}, "(+1/-1)_between_different_centres_above_the_valence_band_eV": [2.888, 3.018, 3.154, 3.252, 3.334]}, "uniaxial_stress_along_[1 0 0]": {"strain_%": [-1.0, 0.0, 1.0], "stress_GPa": [-1.6, 0.0, 1.59], "volume_change_per_unit_strain": 0.39, "band_gap_eV": [4.221, 4.19, 4.157], "charge_+1": {"change_in_formation_energy_meV": [129, 0, -126], "the_same_at_the_conduction_band_meV": [160, 0, -159], "mean_distance_from_P_to_its_1_nearest_O_Å": [1.719, 1.716, 1.714]}, "charge_-1": {"change_in_formation_energy_meV": [-3, 0, 2], "mean_distance_from_P_to_its_3_nearest_Ga_Å": [2.242, 2.241, 2.24]}, "(+1/-1)_between_different_centres_above_the_valence_band_eV": [3.088, 3.154, 3.218]}}, "run_times": ["HSE06 relaxation and search for lower states of the perfect supercell, in the DFT code (170 atoms): 29 s on one H200.", "HSE06 relaxation and search for lower states, in the DFT code, 2 runs (170 atoms): 34 to 48 s each on one H200.", "HSE06 relaxations and searches for lower states under strain of the perfect supercell, in the DFT code, 2 runs (170 atoms): 53 to 57 s each on one H200.", "HSE06 relaxations and searches for lower states under strain of the perfect supercell, in the DFT code (170 atoms): 91 s on one H100.", "HSE06 relaxations and searches for lower states under strain, in the DFT code, 2 runs (170 atoms): 210 to 216 s each on one H200.", "DD-r²SCAN relaxation and search for lower states of the perfect supercell, in the DFT code (170 atoms): 42 s on one H200.", "DD-r²SCAN relaxation and search for lower states, in the DFT code, 2 runs (170 atoms): 48 to 49 s each on one H200.", "r²SCAN relaxation and search for lower states of the perfect supercell, in the DFT code (170 atoms): 139 s on 8 vCPUs (AMD EPYC).", "r²SCAN relaxation and search for lower states, in the DFT code, 2 runs (170 atoms): 221 to 241 s each on 8 vCPUs (AMD EPYC)."]}